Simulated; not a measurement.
{"formula": "Hf2Rh5P", "space_group": "Pbam", "property": "plasma frequency and Fermi velocity", "method": {"name": "r²SCAN", "program": "The DFT code and BoltzTraP2 26.3.1", "known_error": "In our tests on 28 metals, its plasma frequencies missed the measured ones by 13% in the median and were mostly too high, most of all in the magnets Fe and FeSn, at 1.7 and 2.6 times the measured."}, "notes": ["BoltzTraP2 interpolated the bands from 7191 irreducible k-points. The sums over the Fermi surface are at 300 K, without spin–orbit coupling. The plasma frequency is Drude's, unscreened. All electrons are taken to have one mean free path λ, which isn't calculated. Correlations that make electrons heavier are left out."], "caution": "Some of these results are doubtful; see the notes after them.", "values": {"plasma_frequency_eV": 0.77, "rms_fermi_velocity_1e5_m_per_s": 2.49, "resistivity_times_mean_free_path_1e-16_ohm_m2": 250, "lowest_plasma_frequency_eV": 0.61, "highest_plasma_frequency_eV": 0.9, "resistivity_times_mean_free_path_along_best_axis_1e-16_ohm_m2": 194, "resistivity_times_mean_free_path_along_worst_axis_1e-16_ohm_m2": 347}, "structure": {"cell": {"a": 5.565, "b": 10.717, "c": 3.963}, "sites": [["Hf", "4g", 0.1717, 0.1426, 0], ["Rh", "2b", 0, 0, 0.5], ["Rh", "4g", 0.1784, 0.3993, 0], ["Rh", "4h", 0.0711, 0.7393, 0.5], ["P", "2d", 0, 0.5, 0.5]], "relaxed_in": "r²SCAN", "starting_structure": "a guess, made by putting other elements into a known structure and scaling its cell"}, "ground_state": {"method": "r²SCAN", "program": "dft", "energy_above_hull_meV_per_atom": 1, "magnetic_order": "none"}, "notes_on_the_results": {"notes": ["The plasma frequency is 0.90 eV along c, 0.77 along b and 0.61 along a, with a root mean square of 0.77. On their own k-mesh, these sums have 0.054 states per eV and atom at the Fermi level.", "The resistivity times λ is 194 × 10⁻¹⁶ Ω m² along c, 253 along b and 347 along a, with a harmonic mean of 250.", "In this method it has few carriers, whose number rests on a slight overlap of the bands, so these figures are only rough.", "The remaining notes are on the crystal's structure and ground state.", "The ground state's bands, in r²SCAN, touch or overlap only slightly, and that functional can close a real gap."]}, "run_times": {"this_property": ["r²SCAN single point with band energies, 24 runs (16 atoms, 192 k-points): from 19 s (bands at 64 k-points) to 1.8 min (bands at 720 k-points) on 16 vCPUs, summing to 22 min.", "BoltzTraP2, band interpolation and Boltzmann transport, 5 runs (16 atoms, 7 bands): from 2 s (165 irreducible k-points) to 45 s (2,580 irreducible k-points) on 4 vCPUs (AMD EPYC), summing to 58 s.", "BoltzTraP2, band interpolation and Boltzmann transport (16 atoms, 7 bands, 7,191 irreducible k-points): 2.7 min on 32 vCPUs (AMD EPYC).", "Together these used 7.5 vCPU-hours."]}}